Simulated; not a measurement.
{"formula": "Ca3P6O6N8", "space_group": "P-3", "property": "elastic stiffness", "method": {"name": "r²SCAN, from the stresses under strains of about 1% with the atoms relaxed, at 0 K", "program": "dft", "known_error": "In our tests of r²SCAN on semiconductors and insulators without moments, the bulk modulus was typically 6% from the measured one (167 crystals), and the shear modulus 4%, mostly too high (57)."}, "notes": ["The constants are the independent ones, in Voigt's notation, with x along a and y in the plane of a and b.", "The first three moduli are a polycrystal's, as Hill's means of Reuss's and Voigt's bounds, and they give the sound speeds and the Debye temperature. The hydrostatic bulk modulus is a single crystal's, in the limit of zero pressure. The minimum conductivity is Cahill's estimate of what vibrations alone would carry in the same solid fully disordered, at high temperature, and isn't the crystal's.", "An elastically stable crystal can still have unstable vibrations.", "The remaining notes are on the crystal's structure and ground state.", "The gap in r²SCAN is typically 20 to 30% too narrow, by our tests."], "caution": "Some of these results are doubtful; see the notes after them.", "structure": {"cell": {"a": 7.224, "c": 5.834}, "sites": [["Ca", "1a", 0, 0, 0], ["Ca", "2d", "1/3", "2/3", 0.1184], ["P", "6g", 0.1779, 0.3966, 0.6172], ["O", "6g", 0.0748, 0.3605, 0.8532], ["N", "2d", "1/3", "2/3", 0.5878], ["N", "6g", 0.0334, 0.3338, 0.3896]], "relaxed_in": "r²SCAN", "starting_structure": "a guess, made by putting other elements into another crystal's structure, and relaxing or resizing it with learned potentials"}, "values": {"bulk_modulus_GPa": 95.8, "shear_modulus_GPa": 41.1, "young_modulus_GPa": 108, "poisson_ratio": 0.31, "elastically_stable": true, "elastic_constants_GPa": {"C11": 189, "C12": 85.8, "C13": 41.4, "C33": 160, "C44": 34.8, "C14": 22.4, "C15": -3.2}, "density_g_per_cm3": 3.24, "hydrostatic_bulk_modulus_GPa": 94.4, "bulk_modulus_bounds_GPa": [94.4, 97.2], "shear_modulus_bounds_GPa": [33.5, 48.8], "universal_anisotropy_index": 2.3, "bulk_over_shear_modulus": 2.33, "young_moduli_along_x_y_z_GPa": [114, 114, 147], "linear_compressibilities_along_x_y_z_per_TPa": [2.93, 2.93, 4.74], "longitudinal_sound_speed_km_per_s": 6.82, "transverse_sound_speed_km_per_s": 3.56, "mean_sound_speed_km_per_s": 3.99, "debye_temperature_K": 526, "minimum_lattice_thermal_conductivity_W_per_m_K": 1.5}, "ground_state": {"method": "r²SCAN", "program": "dft", "energy_above_hull_meV_per_atom": 4, "magnetic_order": "none"}, "notes_on_the_results": {"notes": ["The crystal is so anisotropic that its polycrystal's shear modulus, and what follows from that, is only a rough guide."]}, "run_times": {"this_property": ["r²SCAN relaxation in a fixed cell for the elastic constants, 5 runs (23 atoms, 80 k-points): from 10 s (3 steps) to 31 s (7 steps) on 16 vCPUs (AMD EPYC), summing to 1.9 min."]}}